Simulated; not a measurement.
{"subject": "a clean grain boundary", "material": "TaN (WC type)", "boundary": "(11-21) twin boundary", "method": "Plane-wave PAW DFT in our DFT code, at 0 K, without vibrations or spin–orbit coupling. The cell is a periodic bicrystal of 44 atoms, with two equivalent boundaries about 15 Å apart. r²SCAN relaxed its atoms (to 0.01 eV/Å, from a shaken start in place of the program's test for saddles) and its third vector, with the other two held at r²SCAN's bulk lattice. The boundary's energy is the bicrystal's excess over the perfect crystal, on the same k-points in the plane. The work of separation is the energy to part one boundary into two faces in 2 times its repeat, so it has no plastic work and no larger reconstruction. The faces are as the cut leaves them, and may keep part of the boundary. They may also be rough, or rebuild within that repeat as they relax. r²SCAN relaxed the faces on a coarser mesh, and their energy is on one as fine as the bicrystal's. Wherever its k-points in the plane aren't the bicrystal's, the work counts from a further single point of the bicrystal on them. The values in PBEsol and RPBE are single points on r²SCAN's structures, scaled evenly to each method's own bulk volume. The bicrystal's mesh has 198 k-points, a Gaussian smearing of 0.15 eV is extrapolated to none, and the smooth cutoff's middle is 510 eV in r²SCAN, 480 eV in PBEsol and 480 eV in RPBE. The search for lower electronic states was on for these energies.", "search": "Potentials only proposed the structures. 649 trials, many with annealing, varied the grains' slide and the boundary's number of atoms, in repeats of up to 6 coincidence cells, at the crystal's own composition. Most ran on the learned potential NEP89, and the learned potential PET-MAD ranked the best. The first two searches, which were independent, ended on the same energy. r²SCAN relaxed 4 candidates, and this is the lowest that ended soundly, or the simplest within 0.003 J/m² plus 0.7% of it. The cut is the weakest that the potential found in 314 trials, in the boundary's own repeat and a larger one. It tried flat and wavy cuts, and others from annealing which side each atom goes to, on a fitted count of broken bonds.", "lab_check": "Our energies of conducting compounds' boundaries have no lab check, as we found no usable measurement.", "our_tests": "These are of samples from all our crystals. Of 62 boundaries searched again, about three times as long and from other seeds, 4 fell by 3 to 5% in energy and no other by over 1%. In 30, grains 1.7 times as thick changed the energy by 1.3% on average (at most 6.5%), and the excess volume by 0.03 Å (10% of its mean). Relaxing 13 again, with no symmetry and the program's own tolerances and test for saddles, left 12 within 0.5%, while one grain of the other transformed. On six, VASP's r²SCAN was within 3% of our DFT code's in the work of separation, and in the energy within 4%, or 0.003 J/m² for a twin of 0.02.", "doubts": ["Its work of separation is an upper bound, as a larger repeat or a further search may find a weaker cut."], "geometry": {"relation": "The upper grain is the lower one turned by 180° about the boundary's normal.", "disorientation_deg": 79, "lower_grain's_directions": {"x": "[1-100]", "y": "[11-2-6]"}, "r²SCAN_lattice_constants_A": [2.937, 2.937, 2.885], "in_series": ["twins by 180° on planes through [1-100], at 126° (twice the plane's angle to (0001))", "twins by 180° about the boundary's normal"]}, "boundary_energy_J_m2": {"r²SCAN": 2.446, "PBEsol": 2.506, "RPBE": 2.174}, "work_of_separation_J_m2": {"r²SCAN": 4.64, "PBEsol": 4.76, "RPBE": 3.7}, "agreement": "The methods agree on the sign of the boundary's energy, and span 14% of r²SCAN's value. The methods agree on the sign of the work of separation, and span 23% of r²SCAN's value.", "r²SCAN_plain_faces": {"about": "r²SCAN relaxed the perfect crystal's slab, 14 Å thick or more and in its smallest repeat, at the flat cut on this plane that the potential found weakest. Where the grains' planes differ, it's the mean of their two slabs. The work to those faces is the work of that cleaving less the boundary's energy.", "work_of_cleaving_the_perfect_crystal_J_m2": 7.24, "work_of_separation_to_those_faces_J_m2": 4.79}, "r²SCAN_form": {"about": "A bond joins unlike atoms within 2.78 Å, so any between like atoms go uncounted. An atom is disturbed if its nearest shells, of twelve or more atoms, lie, as a root mean square, over a tenth of the shortest bond from their places in either grain. A hole's radius is the distance from its middle to the nearest nucleus. Counts are for one boundary.", "excess_volume_A3_per_A2": 0.28, "repeat_in_coincidence_cells": 1, "repeat's_area_A2": 16.5, "the_boundary's_plane_is": "no mirror or glide plane", "disturbed_atoms_per_nm2": 42.5, "net_bonds_missing_per_nm2": 12.1, "bonds_cut_in_separation_per_nm2": 21.3, "shortest_distances_A": {"bicrystal": {"N–N": 2.8, "N–Ta": 2.11, "Ta–Ta": 2.73}, "bulk": {"N–N": 2.88, "N–Ta": 2.23, "Ta–Ta": 2.88}}, "roomiest_hole's_radius_A": {"bicrystal": 1.85, "bulk": 1.84}}, "r²SCAN_sites": {"about": "The 4 most disturbed of the boundary's unlike sites, and then the bulk's.", "columns": ["element", "height_over_the_boundary_A", "in_each_repeat", "bonds", "shortest_bond_A", "mean_bond_A", "voronoi_volume_A3", "bader_charge_e"], "rows": [["N", 0.0, 1, 6, 2.11, 2.3, 11.7, -1.67], ["Ta", 0.83, 2, 5, 2.11, 2.23, 11.6, 1.61], ["N", 1.52, 2, 5, 2.14, 2.2, 11.6, -1.64], ["Ta", 2.08, 2, 6, 2.17, 2.25, 11.1, 1.64], ["Ta", "bulk", null, 6, 2.23, 2.23, 10.8, 1.66], ["N", "bulk", null, 6, 2.23, 2.23, 10.8, -1.66]]}, "r²SCAN_other_forms": [{"repeat_in_coincidence_cells": 1, "boundary_energy_J_m2": 2.933, "excess_volume_A3_per_A2": 0.27}, {"repeat_in_coincidence_cells": 2, "boundary_energy_J_m2": 3.755, "excess_volume_A3_per_A2": 1.15}], "r²SCAN_structure": {"about": "The relaxed bicrystal, in Cartesian Å. One boundary lies at z = 14.68, and the other at about 0.", "cell": [[2.543, 3.237, 0.0], [-2.543, 3.237, 0.0], [0.0, 0.0, 29.35]], "atoms": ["N 0.00 4.42 0.00", "Ta 1.46 3.14 0.83", "N -0.19 1.80 1.52", "Ta -1.03 3.80 2.08", "N -0.18 5.76 2.75", "Ta 1.52 4.48 3.41", "N -0.18 3.19 4.07", "Ta -1.02 5.14 4.72", "N -0.18 0.62 5.37", "Ta -1.02 2.57 6.03", "N -0.17 4.52 6.68", "Ta 1.52 3.24 7.34", "N -0.17 1.95 7.99", "Ta -1.02 3.90 8.65", "N -0.18 5.86 9.30", "Ta -1.02 1.33 9.96", "N -0.18 3.29 10.61", "Ta 1.52 1.99 11.26", "N -0.18 0.72 11.93", "Ta -1.03 2.67 12.60", "N -0.19 4.67 13.15", "Ta 1.46 3.33 13.84", "N 0.00 2.06 14.68", "Ta -1.46 3.33 15.51", "N 0.19 4.67 16.20", "Ta 1.03 2.67 16.75", "N 0.18 0.72 17.42", "Ta -1.52 1.99 18.09", "N 0.18 3.29 18.74", "Ta 1.02 1.33 19.39", "N 0.18 5.86 20.05", "Ta 1.02 3.90 20.70", "N 0.17 1.95 21.36", "Ta -1.52 3.24 22.01", "N 0.17 4.52 22.67", "Ta 1.02 2.57 23.32", "N 0.18 0.62 23.98", "Ta 1.02 5.14 24.63", "N 0.18 3.19 25.28", "Ta -1.52 4.48 25.94", "N 0.18 5.76 26.60", "Ta 1.03 3.80 27.27", "N 0.19 1.80 27.83", "Ta -1.46 3.14 28.52"]}, "notes_on_the_results": {"doubts": ["In r²SCAN, PBEsol and RPBE the cleaved cell is spin-polarised."]}, "run_times": ["search for the boundary's low forms, on the learned potential NEP89 (in LAMMPS) and the learned potential PET-MAD, 2 runs: 501 to 556 s each on 16 vCPUs (AMD EPYC).", "r²SCAN relaxation of the bulk, in our DFT code (2 atoms): 33 s on 16 vCPUs (AMD EPYC).", "r²SCAN relaxation of one form of the boundary, with single points of it and of the perfect crystal, in our DFT code, 4 runs (40 to 80 atoms): 155 to 474 s each on 16 vCPUs (AMD EPYC).", "choice of the supercell (176 atoms): 2 s on 16 vCPUs (AMD EPYC).", "r²SCAN relaxation of the boundary's supercell, in our DFT code, 2 runs (176 atoms): 97 to 207 s each on 16 vCPUs (AMD EPYC).", "search for the weakest cut, on the learned potential PET-MAD, 2 runs (44 to 88 atoms): 62 to 65 s each on 16 vCPUs (AMD EPYC).", "r²SCAN relaxation and single point of the cleaved cell, in our DFT code, 2 runs (44 atoms): 1,299 to 1,327 s each on 16 vCPUs (AMD EPYC).", "r²SCAN single points of the bicrystal and the perfect crystal, in our DFT code, 2 runs (40 to 44 atoms): 328 to 414 s each on 16 vCPUs (AMD EPYC).", "search for the weakest cut, by annealing on broken bonds and then on the learned potential PET-MAD, 2 runs (44 to 88 atoms): 59 to 93 s each on 16 vCPUs (Intel Xeon).", "r²SCAN relaxation and single point of the cleaved cell, in our DFT code (88 atoms): 404 s on one H100.", "r²SCAN single point of the bicrystal, on the k-points of its wider cleaved cell, in our DFT code (44 atoms): 23 s on one H100.", "PBEsol relaxation of the bulk, in our DFT code (2 atoms): 27 s on 16 vCPUs (AMD EPYC).", "PBEsol single points of the bicrystal and the perfect crystal, in our DFT code (44 atoms): 177 s on 16 vCPUs (AMD EPYC).", "PBEsol single point of the cleaved cell, in our DFT code (88 atoms): 80 s on one H100.", "PBEsol single point of the bicrystal, on the k-points of its wider cleaved cell, in our DFT code (44 atoms): 18 s on one H100.", "RPBE relaxation of the bulk, in our DFT code (2 atoms): 26 s on 16 vCPUs (AMD EPYC).", "RPBE single points of the bicrystal and the perfect crystal, in our DFT code (44 atoms): 183 s on 16 vCPUs (AMD EPYC).", "RPBE single point of the cleaved cell, in our DFT code (88 atoms): 85 s on one H100.", "RPBE single point of the bicrystal, on the k-points of its wider cleaved cell, in our DFT code (44 atoms): 18 s on one H100.", "r²SCAN single points of the bicrystal and the perfect crystal, in our DFT code, in which at least one calculation stopped for want of memory: 1,491 s on 16 vCPUs (AMD EPYC).", "r²SCAN single points of the bicrystal and the perfect crystal, in our DFT code (80 atoms): 2,338 s on 32 vCPUs (AMD EPYC).", "search for the perfect crystal's weakest flat cut, on the learned potential PET-MAD (22 atoms): 18 s on 8 vCPUs (AMD EPYC).", "r²SCAN relaxation and single point of the cleaved cell, in our DFT code (22 atoms): 736 s on 8 vCPUs (AMD EPYC 9755)."]}